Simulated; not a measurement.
{"material": "Fd-3m Si(100) on Pnma BiCuS₂(001)", "family": "junctions of semiconductors and insulators", "design": {"substrate": "BiCuS2", "film": "Si", "fit": 1}, "method": "One abrupt interface between two stoichiometric slabs in vacuum, at 0 K, with the film strained to the substrate. Indices are on the axes of each space group's standard setting. Each crystal was relaxed beforehand in r²SCAN+rVV10 in VASP. The learned potential PET-MAD ranked its faces and endings, and with D3 chose the arrangement, and but for magnetic metals and some other magnets set the film's thinning and inner displacements and each slab's far face, which DFT holds as they are. r²SCAN+rVV10 in our DFT code (PAW, 480 eV, dipole correction) relaxed up to 6 Å on each side of the interface, and the same atoms of each slab alone, for up to three pairs of endings. The values are those of the pair with the highest work of separation less the cost of its two cuts, which is the potential's less what the bare slabs gain in DFT. Band edges are those of the unstrained bulk crystals in HSE06, plus any spin–orbit shift, lined up by the atoms' potentials in each slab's middle, and followed to the interface along any field there. The spin–orbit shifts of BiCuS₂ are HSE06's own, on that build. They're how far the whole zone's edges move, against the mean potential, when the coupling is turned on.", "check_against_measurements": {"summary": "The valence offsets were compared with published measurements on 103 pairs, whatever face was measured, and the conduction offsets on 40, many of them derived from measured gaps. They were 0.91 and 0.93 eV off (root mean square). Half of the valence offsets were within 0.38 eV, but 19 missed by over 1 eV, and the worst by 3.9 eV. Sorted afterwards, those with a face that is said to be made neutral by a partly filled plane, or with a warning of a field, did no better than predicting no change, and those with a gap of over 6 eV were about 1.2 eV off. The work and the dipole are unchecked. About a fifth of the library was added after this comparison: most of its magnets, ordered alloys and semimetals, every crystal of over 24 atoms, and those with Pr, Nd or a noble gas.", "properties": {"valence offset": {"bar": "missed, with a mean error in a change of 0.92 eV, against a bar of 0.35 and 1.76 for predicting no change", "least_change_taken_as_resolved": "0.95 eV"}, "conduction offset": {"bar": "missed, with a mean error in a change of 0.70 eV, against a bar of 0.35 and 1.42 for predicting no change", "least_change_taken_as_resolved": "0.95 eV"}}}, "known_limit": "Our DFT code often warns that a k-mesh, which is shifted off Γ, lacks the crystal's symmetry. For 107 bulk crystals with that warning, the HSE06 gaps were within 0.1 eV of VASP's. Its effect on the slabs is untested.", "warnings": ["Nothing tests how far the two crystals would react in time, or whether this interface could be grown. Other faces, endings or oxygen contents can give very different values."], "caution": "Some of these results are doubtful; see the notes after them.", "substrate": {"formula": "BiCuS2", "space_group": "Pnma", "lattice_lengths_A": [6.179, 3.892, 14.384], "face": "(001)", "cells_in_the_ending": 1, "outer_planes_before_relaxing": "CuS, S at 1.2 Å, Bi at 1.7 Å", "on_the_relaxed_bare_face": "each element's outermost atom lies at a depth of 0.0 Å for S, 0.7 Å for Cu and 1.7 Å for Bi", "hse06_gap_eV": 1.08, "r2scan_rvv10_gap_without_spin_orbit_coupling_eV": 0.73, "spin_orbit_coupling_included": true, "bare_ionisation_energy_eV": 6.01, "bare_electron_affinity_eV": 4.93}, "film": {"formula": "Si", "space_group": "Fd-3m", "lattice_lengths_A": [5.431, 5.431, 5.431], "face": "(100)", "cells_in_the_ending": 1, "outer_planes_before_relaxing": "Si, Si at 1.4 Å, Si at 2.7 Å", "note": "The lattice lengths are the unstrained crystal's, and the bare levels the strained film's.", "hse06_gap_eV": 1.12, "r2scan_rvv10_gap_without_spin_orbit_coupling_eV": 0.72, "spin_orbit_coupling_included": false, "bare_ionisation_energy_eV": 5.51, "bare_electron_affinity_eV": 4.4}, "fit": "5 cells of Si(100) on 3 of BiCuS₂(001), with [011] along [010], in 72.1 Å² and 191 atoms; the film is strained by +1.3% and −3.5% in the plane and +0.9% along its normal", "values": {"valence_offset_eV": 0.19, "conduction_offset_eV": 0.22, "work_of_separation_J_per_m2": null, "shortest_distance_across_A": 2.29, "interface_dipole_eV": -0.31, "alignment": "staggered (type II), with the lower conduction edge in BiCuS₂ and the higher valence edge in Si"}, "standard_errors": {}, "definitions": {"valence_offset_eV": "The film's valence edge less the substrate's.", "conduction_offset_eV": "The film's conduction edge less the substrate's.", "work_of_separation_J_per_m2": "The energy to part the interface into two relaxed slabs, with the film still strained.", "shortest_distance_across_A": "The shortest distance between an atom of the substrate and one of the film.", "interface_dipole_eV": "How far joining raises the film's levels against the substrate's, from where a common vacuum level puts them."}, "search": ["BiCuS₂ ends, before relaxing and in one cell of its face, in CuS, S at 1.2 Å, Bi at 1.7 Å", "Si ends, before relaxing and in one cell of its face, in Si, Si at 1.4 Å, Si at 2.7 Å", "the far face of Si, away from the interface, is capped with hydrogen, which the count of atoms includes"], "other_endings": [], "bonding": "shortest distance across 2.29 Å (Si–S, the film's atom first); contacts within 1.17 times their covalent radii and 0.7 Å of both atoms' shortest: Si–S 9.7 per nm² at 2.29–2.51 Å, Si–Cu 5.5 per nm² at 2.32–2.41 Å", "structure": {"cell_A": [[3.892, 0.0, 0.0], [0.0, 18.536, 0.0], [0.0, 0.0, 67.2]], "symbols": "S Cu S Bi Bi S Cu S S Cu S Bi Bi S Cu S S Cu S Bi Bi S Cu S S Cu S Bi Bi S Cu S S Cu S Bi Bi S Cu S S Cu S Bi Bi S Cu S S Cu S Bi Bi S Cu S S Cu S Bi Bi S Cu S S Cu S Bi Bi S Cu S S Cu S Bi Bi S Cu S S Cu S Bi Bi S Cu S S Cu S Bi Bi S Cu S Si Si Si Si Si Si Si Si Si Si Si Si Si Si Si Si Si H H Si Si Si Si Si Si Si Si Si Si Si Si Si Si Si Si Si H H Si Si Si Si Si Si Si Si Si Si Si Si Si Si Si Si Si H H Si Si Si Si Si Si Si Si Si Si Si Si Si Si Si Si Si H H Si Si Si Si Si Si Si Si Si Si Si Si Si Si Si Si Si H H", "substrate_atoms": 96, "positions_from_the_learned_potential_A": [[2.92, 5.33, 7.54], [2.92, 1.26, 8.24], [0.98, 2.24, 8.72], [0.97, 4.76, 9.24], [2.92, 1.47, 11.22], [2.92, 3.98, 11.7], [0.97, 4.66, 12.76], [0.97, 0.75, 12.87], [0.97, 3.84, 14.89], [0.97, 1.57, 15.01], [2.92, 0.85, 16.06], [2.92, 4.52, 16.59], [0.97, 1.66, 18.37], [0.97, 5.32, 18.9], [2.92, 4.61, 19.95], [2.92, 2.34, 20.07], [2.92, 5.42, 22.08], [2.92, 1.52, 22.2], [0.97, 2.24, 23.25], [0.97, 4.75, 23.78], [2.92, 1.43, 25.56], [2.92, 3.94, 26.09], [0.97, 4.66, 27.14], [0.97, 0.75, 27.26], [0.97, 3.84, 29.27], [0.97, 1.57, 29.39], [2.9, 0.63, 30.15], [3.0, 4.55, 30.96], [1.74, 1.68, 32.23], [1.37, 4.79, 34.04], [3.31, 4.86, 35.14], [3.32, 1.53, 35.38], [2.92, 11.51, 7.54], [2.92, 7.44, 8.24], [0.98, 8.42, 8.72], [0.97, 10.94, 9.24], [2.92, 7.65, 11.22], [2.92, 10.16, 11.7], [0.97, 10.84, 12.76], [0.97, 6.93, 12.87], [0.97, 10.02, 14.89], [0.97, 7.75, 15.01], [2.92, 7.03, 16.06], [2.92, 10.7, 16.59], [0.97, 7.84, 18.37], [0.97, 11.5, 18.9], [2.92, 10.79, 19.95], [2.92, 8.51, 20.07], [2.92, 11.6, 22.08], [2.92, 7.7, 22.2], [0.97, 8.41, 23.25], [0.97, 10.93, 23.78], [2.92, 7.61, 25.56], [2.92, 10.12, 26.09], [0.97, 10.84, 27.14], [0.97, 6.93, 27.26], [0.97, 10.02, 29.27], [0.97, 7.75, 29.39], [2.91, 6.96, 30.15], [3.01, 10.65, 31.07], [3.09, 7.93, 32.63], [0.89, 11.23, 33.17], [3.54, 12.31, 34.91], [3.32, 8.96, 35.37], [2.92, 17.69, 7.54], [2.92, 13.62, 8.24], [0.98, 14.6, 8.72], [0.97, 17.12, 9.24], [2.92, 13.83, 11.22], [2.92, 16.34, 11.7], [0.97, 17.01, 12.76], [0.97, 13.11, 12.87], [0.97, 16.2, 14.89], [0.97, 13.93, 15.01], [2.92, 13.21, 16.06], [2.92, 16.88, 16.59], [0.97, 14.02, 18.37], [0.97, 17.68, 18.9], [2.92, 16.97, 19.95], [2.92, 14.69, 20.07], [2.92, 17.78, 22.08], [2.92, 13.88, 22.2], [0.97, 14.59, 23.25], [0.97, 17.11, 23.78], [2.92, 13.79, 25.56], [2.92, 16.3, 26.09], [0.97, 17.01, 27.14], [0.97, 13.11, 27.26], [0.97, 16.2, 29.27], [0.97, 13.93, 29.39], [2.83, 13.59, 30.71], [2.93, 16.51, 30.98], [1.77, 13.62, 33.32], [1.15, 17.86, 33.04], [3.1, 18.11, 34.22], [3.31, 16.13, 35.39], [1.41, 5.39, 58.25], [3.36, 5.07, 56.98], [3.36, 6.92, 55.57], [1.41, 6.95, 54.24], [1.41, 5.09, 52.84], [3.36, 5.09, 51.51], [3.36, 6.95, 50.1], [1.41, 6.95, 48.76], [1.41, 5.09, 47.36], [3.36, 5.09, 46.02], [3.36, 6.95, 44.62], [1.41, 6.95, 43.28], [1.41, 5.09, 41.88], [3.36, 5.12, 40.55], [3.34, 6.95, 39.11], [1.39, 6.93, 37.75], [1.37, 5.06, 36.37], [1.42, 4.92, 59.66], [1.41, 6.88, 58.41], [1.41, 1.69, 58.25], [3.36, 1.36, 56.98], [3.36, 3.22, 55.57], [1.41, 3.24, 54.24], [1.41, 1.39, 52.84], [3.36, 1.39, 51.51], [3.36, 3.24, 50.1], [1.41, 3.24, 48.76], [1.41, 1.39, 47.36], [3.36, 1.39, 46.02], [3.36, 3.24, 44.62], [1.41, 3.24, 43.28], [1.41, 1.39, 41.88], [3.36, 1.4, 40.56], [3.34, 3.26, 39.17], [1.39, 3.29, 37.86], [1.39, 1.42, 36.54], [1.42, 1.21, 59.66], [1.41, 3.17, 58.41], [1.41, 16.52, 58.25], [3.36, 16.19, 56.98], [3.36, 18.05, 55.57], [1.41, 18.07, 54.24], [1.41, 16.21, 52.84], [3.36, 16.21, 51.51], [3.36, 18.07, 50.1], [1.41, 18.07, 48.76], [1.41, 16.21, 47.36], [3.36, 16.21, 46.02], [3.36, 18.07, 44.62], [1.41, 18.07, 43.28], [1.41, 16.21, 41.88], [3.36, 16.2, 40.54], [3.34, 18.07, 39.17], [1.39, 18.07, 37.85], [1.39, 16.16, 36.56], [1.42, 16.04, 59.66], [1.41, 18.0, 58.41], [1.41, 12.81, 58.25], [3.36, 12.48, 56.98], [3.36, 14.34, 55.57], [1.41, 14.36, 54.24], [1.41, 12.51, 52.84], [3.36, 12.51, 51.51], [3.36, 14.36, 50.1], [1.41, 14.36, 48.76], [1.41, 12.51, 47.36], [3.36, 12.51, 46.02], [3.36, 14.36, 44.62], [1.41, 14.36, 43.28], [1.41, 12.51, 41.88], [3.36, 12.5, 40.56], [3.4, 14.34, 39.14], [1.45, 14.24, 37.82], [1.59, 12.54, 36.24], [1.42, 12.34, 59.66], [1.41, 14.29, 58.41], [1.41, 9.1, 58.25], [3.36, 8.78, 56.98], [3.36, 10.63, 55.57], [1.41, 10.66, 54.24], [1.41, 8.8, 52.84], [3.36, 8.8, 51.51], [3.36, 10.65, 50.1], [1.41, 10.65, 48.76], [1.41, 8.8, 47.36], [3.36, 8.8, 46.02], [3.36, 10.65, 44.62], [1.41, 10.65, 43.28], [1.41, 8.8, 41.88], [3.36, 8.81, 40.52], [3.38, 10.68, 39.12], [1.44, 10.78, 37.78], [1.4, 8.87, 36.51], [1.42, 8.63, 59.66], [1.41, 10.58, 58.41]], "relaxed_positions_A": [[2.92, 5.33, 7.54], [2.92, 1.26, 8.24], [0.98, 2.24, 8.72], [0.97, 4.76, 9.24], [2.92, 1.47, 11.22], [2.92, 3.98, 11.7], [0.97, 4.66, 12.76], [0.97, 0.75, 12.87], [0.97, 3.84, 14.89], [0.97, 1.57, 15.01], [2.92, 0.85, 16.06], [2.92, 4.52, 16.59], [0.97, 1.66, 18.37], [0.97, 5.32, 18.9], [2.92, 4.61, 19.95], [2.92, 2.34, 20.07], [2.92, 5.42, 22.08], [2.92, 1.52, 22.2], [0.97, 2.24, 23.25], [0.97, 4.75, 23.78], [2.92, 1.43, 25.56], [2.92, 3.94, 26.09], [0.97, 4.66, 27.14], [0.97, 0.75, 27.26], [0.97, 3.84, 29.27], [0.97, 1.57, 29.39], [2.9, 0.7, 30.18], [2.93, 4.54, 30.96], [1.83, 1.72, 32.39], [1.27, 4.57, 33.83], [3.23, 4.9, 35.02], [3.29, 1.49, 35.47], [2.92, 11.51, 7.54], [2.92, 7.44, 8.24], [0.98, 8.42, 8.72], [0.97, 10.94, 9.24], [2.92, 7.65, 11.22], [2.92, 10.16, 11.7], [0.97, 10.84, 12.76], [0.97, 6.93, 12.87], [0.97, 10.02, 14.89], [0.97, 7.75, 15.01], [2.92, 7.03, 16.06], [2.92, 10.7, 16.59], [0.97, 7.84, 18.37], [0.97, 11.5, 18.9], [2.92, 10.79, 19.95], [2.92, 8.51, 20.07], [2.92, 11.6, 22.08], [2.92, 7.7, 22.2], [0.97, 8.41, 23.25], [0.97, 10.93, 23.78], [2.92, 7.61, 25.56], [2.92, 10.12, 26.09], [0.97, 10.84, 27.14], [0.97, 6.93, 27.26], [0.97, 10.02, 29.27], [0.97, 7.75, 29.39], [2.92, 7.01, 30.28], [3.0, 10.65, 31.08], [3.0, 7.97, 32.75], [1.07, 11.28, 33.25], [3.48, 11.79, 35.12], [3.28, 9.27, 35.5], [2.92, 17.69, 7.54], [2.92, 13.62, 8.24], [0.98, 14.6, 8.72], [0.97, 17.12, 9.24], [2.92, 13.83, 11.22], [2.92, 16.34, 11.7], [0.97, 17.01, 12.76], [0.97, 13.11, 12.87], [0.97, 16.2, 14.89], [0.97, 13.93, 15.01], [2.92, 13.21, 16.06], [2.92, 16.88, 16.59], [0.97, 14.02, 18.37], [0.97, 17.68, 18.9], [2.92, 16.97, 19.95], [2.92, 14.69, 20.07], [2.92, 17.78, 22.08], [2.92, 13.88, 22.2], [0.97, 14.59, 23.25], [0.97, 17.11, 23.78], [2.92, 13.79, 25.56], [2.92, 16.3, 26.09], [0.97, 17.01, 27.14], [0.97, 13.11, 27.26], [0.97, 16.2, 29.27], [0.97, 13.93, 29.39], [2.76, 13.58, 30.72], [2.92, 16.66, 30.98], [1.92, 13.74, 33.2], [1.19, 17.87, 33.11], [3.13, 18.03, 34.32], [3.3, 16.09, 35.52], [1.37, 5.44, 58.37], [3.31, 5.11, 57.1], [3.31, 6.97, 55.69], [1.37, 6.99, 54.36], [1.37, 5.13, 52.96], [3.31, 5.13, 51.62], [3.31, 6.99, 50.22], [1.37, 6.99, 48.88], [1.37, 5.13, 47.48], [3.31, 5.13, 46.14], [3.31, 6.99, 44.73], [1.37, 6.99, 43.4], [1.37, 5.13, 41.99], [3.31, 5.17, 40.64], [3.29, 7.0, 39.18], [1.34, 6.91, 37.8], [1.28, 5.12, 36.28], [1.37, 4.96, 59.77], [1.36, 6.92, 58.52], [1.37, 1.73, 58.37], [3.31, 1.4, 57.1], [3.31, 3.26, 55.69], [1.37, 3.28, 54.36], [1.37, 1.43, 52.96], [3.31, 1.43, 51.62], [3.31, 3.28, 50.22], [1.37, 3.28, 48.88], [1.37, 1.43, 47.48], [3.31, 1.43, 46.14], [3.31, 3.28, 44.73], [1.37, 3.28, 43.4], [1.37, 1.43, 41.99], [3.31, 1.47, 40.65], [3.29, 3.32, 39.23], [1.34, 3.43, 37.89], [1.36, 1.47, 36.7], [1.37, 1.26, 59.77], [1.36, 3.21, 58.52], [1.37, 16.56, 58.37], [3.31, 16.23, 57.1], [3.31, 18.09, 55.69], [1.37, 18.11, 54.36], [1.37, 16.26, 52.96], [3.31, 16.26, 51.62], [3.31, 18.11, 50.22], [1.37, 18.11, 48.88], [1.37, 16.26, 47.48], [3.31, 16.26, 46.14], [3.31, 18.11, 44.73], [1.37, 18.11, 43.4], [1.37, 16.26, 41.99], [3.32, 16.22, 40.66], [3.3, 18.11, 39.31], [1.36, 18.1, 37.99], [1.37, 16.17, 36.74], [1.37, 16.09, 59.77], [1.36, 18.04, 58.52], [1.37, 12.85, 58.37], [3.31, 12.53, 57.1], [3.31, 14.38, 55.69], [1.37, 14.4, 54.36], [1.37, 12.55, 52.96], [3.31, 12.55, 51.62], [3.31, 14.4, 50.22], [1.37, 14.4, 48.88], [1.37, 12.55, 47.48], [3.31, 12.55, 46.14], [3.31, 14.4, 44.73], [1.37, 14.4, 43.4], [1.37, 12.55, 41.99], [3.31, 12.55, 40.69], [3.33, 14.36, 39.24], [1.39, 14.2, 37.91], [1.55, 12.5, 36.31], [1.37, 12.38, 59.77], [1.36, 14.33, 58.52], [1.37, 9.14, 58.37], [3.31, 8.82, 57.1], [3.31, 10.67, 55.69], [1.37, 10.7, 54.36], [1.37, 8.84, 52.96], [3.31, 8.84, 51.62], [3.31, 10.7, 50.22], [1.37, 10.7, 48.88], [1.37, 8.84, 47.48], [3.31, 8.84, 46.14], [3.31, 10.7, 44.73], [1.37, 10.7, 43.4], [1.37, 8.84, 41.99], [3.31, 8.83, 40.64], [3.31, 10.72, 39.28], [1.37, 10.85, 37.97], [1.34, 8.95, 36.7], [1.37, 8.67, 59.77], [1.36, 10.62, 58.52]], "largest_force_eV_per_A": 0.045}, "notes_on_the_results": {"warnings": ["Alone, the slab of Si has states deep in its gap, as a face that isn't fully reconstructed does. Its bare levels, the dipole and the work may therefore be far from a real surface's, and so may the line-up where the crystals hardly bond.", "The joined cell has next to no gap in r²SCAN, so the offsets depend on how the states there are filled.", "The joined cell has rearranged, moving an atom of Bi in BiCuS₂ by 2.0 Å, and another search could end elsewhere.", "The comparison with measurements had no search of the whole zone, and took every spin–orbit shift from r²SCAN, so it doesn't test how the edges of BiCuS₂ are found here."], "why_null": "Values of work_of_separation_J_per_m2 that aren't known to be sound are left out."}, "run_times": ["structure search with the learned potential PET-MAD and D3 (191 atoms): 345 s on 16 vCPUs (Intel Xeon).", "r²SCAN+rVV10 potentials and edges of a bulk crystal in our DFT code, 2 runs (2 to 16 atoms): 5 to 9 s each on 16 vCPUs (AMD EPYC, Intel Xeon).", "HSE06 band edges of a bulk crystal in our DFT code (16 atoms): 8 s on 60 vCPUs (AMD EPYC).", "HSE06 band edges of a bulk crystal in our DFT code (2 atoms): 6 s on 16 vCPUs (Intel Xeon).", "r²SCAN+rVV10 relaxation of a slab in our DFT code, 3 runs (95 to 191 atoms): 103 to 3,335 s each on 16 vCPUs (AMD EPYC, Intel Xeon).", "r²SCAN+rVV10 single point of a slab in our DFT code, 3 runs (95 to 191 atoms): 77 to 335 s each on 16 vCPUs (AMD EPYC, Intel Xeon).", "HSE06 band edges of BiCuS₂, at listed points and over the zone, in our DFT code (16 atoms): 25 s on 16 vCPUs (AMD EPYC).", "HSE06 band edges of BiCuS₂ over the zone, without and with spin–orbit coupling, each started from r²SCAN, in our DFT code (16 atoms): 782 s on 16 vCPUs (Intel Xeon).", "HSE06 band edges of Si, at listed points and over the zone, in our DFT code (2 atoms): 7 s on 16 vCPUs (AMD EPYC)."]}